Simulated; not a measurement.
{"material": "I4/mmm MoSi₂(001) on P4/mmm K₂PtCl₄(111)", "family": "metals on semiconductors and insulators", "design": {"substrate": "K2PtCl4", "film": "MoSi2", "fit": 1}, "method": "One abrupt interface between two stoichiometric slabs in vacuum, at 0 K, with the film strained to the substrate. Indices are on the axes of each space group's standard setting. Each crystal was relaxed beforehand in r²SCAN+rVV10 in VASP. The learned potential PET-MAD ranked its faces and endings, and with D3 chose the arrangement, and but for magnetic metals and some other magnets set the film's thinning and inner displacements and each slab's far face, which DFT holds as they are. r²SCAN+rVV10 in our DFT code (PAW, 480 eV, dipole correction) relaxed up to 6 Å on each side of the interface, and the same atoms of each slab alone, for up to three pairs of endings. The values are those of the pair with the highest work of separation less the cost of its two cuts, which is the potential's less what the bare slabs gain in DFT. Band edges are those of the unstrained bulk crystals in HSE06, plus any spin–orbit shift from r²SCAN in VASP, lined up by the atoms' potentials in each slab's middle, and followed to the interface along any field there.", "check_against_measurements": {"summary": "The barriers were compared with published measurements on 249 pairs, whatever face was measured and with a pair's two barriers related by its measured gap, and were 0.45 eV off for electrons and 0.53 for holes (root mean square), with the largest misses on wide gaps. Their differences between two substrates under one metal beat predicting none, though for electrons only narrowly without the gaps of over 5 eV, but those between two metals on one substrate didn't: they were 0.44 eV off against 0.38, though 70% of those measured at 0.2 eV or more had the right sign. The works were compared with those of 62 pairs, mostly from liquid drops on ceramics or glass and then raised by 28% (the median by which the solid metals' calculated surface energies exceed their liquids' measured surface tensions), and were 0.76 J/m² too high on average, most of all on nitrides, SiC and diamond, and their differences were worse than predicting none (1.04 against 0.54 J/m²). The dipole is unchecked. Where two metals' barriers were calculated to differ by 0.65 eV or more, the measured difference was typically a third of that, so a ranking of metals is the calculation's, and may not hold in real contacts. The 25 electron barriers that were calculated at 0.6 eV or less, with 1.5 eV or more for holes, were 0.5 eV too low on average. About a fifth of the library was added after this comparison: most of its magnets, ordered alloys and semimetals, every crystal of over 24 atoms, and those with Pr, Nd or a noble gas. Eleven electron barriers with those metals, seven of them Cr's, were then 0.77 eV off, or 0.43 without Cr on BN, which was 2.2 eV too low. Three more were stopped unfinished.", "properties": {"electron barrier": {"bar": "missed, with an error in a change of substrate of 0.63 eV, against a bar of 0.40 and 1.31 for predicting no change", "least_change_taken_as_resolved": "0.65 eV"}, "hole barrier": {"bar": "missed, with an error in a change of substrate of 0.80 eV, against a bar of 0.40 and 1.71 for predicting no change", "least_change_taken_as_resolved": "0.8 eV"}}, "failed": {"a barrier's change between two metals on one substrate": "an error of 0.44 eV, against a bar of 0.40 and 0.38 for predicting no change", "work of separation": "an error in a change of 1.04 J/m², against a bar of 0.45 and 0.54 for predicting no change"}}, "known_limit": "Against measurements of liquid metals on crystals with a gap, this method's works of separation did worse than predicting no change. They are those of ideal, clean faces, and can be many times the measured ones, above all on diamond, SiC and nitrides.", "warnings": ["Nothing tests how far the two crystals would react in time, or whether this interface could be grown. Other faces, endings or oxygen contents can give very different values."], "caution": "Some of these results are doubtful; see the notes after them.", "substrate": {"formula": "K2PtCl4", "space_group": "P4/mmm", "lattice_lengths_A": [6.973, 6.973, 4.049], "face": "(111)", "cells_in_the_ending": 1, "outer_planes_before_relaxing": "Cl, K₂PtCl₂ at 1.5 Å, Cl₂ at 3.0 Å (the cut goes through a plane of Cl₂, and leaves it partly filled, with Cl)", "on_the_relaxed_bare_face": "each element's outermost atom lies at a depth of 0.0 Å for Cl, 1.4 Å for Pt and 1.5 Å for K", "hse06_gap_eV": 3.07, "r2scan_rvv10_gap_without_spin_orbit_coupling_eV": 2.06, "spin_orbit_coupling_included": true, "bare_ionisation_energy_eV": 6.38, "bare_electron_affinity_eV": 3.31}, "film": {"formula": "MoSi2", "space_group": "I4/mmm", "lattice_lengths_A": [3.198, 3.198, 7.817], "face": "(001)", "cells_in_the_ending": 1, "outer_planes_before_relaxing": "Si, Mo at 1.3 Å, Si at 2.6 Å", "on_the_relaxed_bare_face": "each element's outermost atom lies at a depth of 0.0 Å for Si and 1.2 Å for Mo", "note": "The lattice lengths are the unstrained crystal's, and the bare levels the strained film's.", "bare_work_function_eV": 4.61}, "fit": "12 cells of MoSi₂(001) on 2 of K₂PtCl₄(111), with [100] along [1-10], in 125.8 Å² and 192 atoms; the film is strained by +2.8% and −0.2% in the plane and −0.1% along its normal", "values": {"electron_barrier_eV": 0.72, "hole_barrier_eV": 2.35, "work_of_separation_J_per_m2": 0.67, "shortest_distance_across_A": 2.17, "interface_dipole_eV": 0.58}, "standard_errors": {}, "definitions": {"electron_barrier_eV": "The substrate's conduction edge less the Fermi level.", "hole_barrier_eV": "The Fermi level less the substrate's valence edge.", "work_of_separation_J_per_m2": "The energy to part the interface into two relaxed slabs, with the film still strained.", "shortest_distance_across_A": "The shortest distance between an atom of the substrate and one of the film.", "interface_dipole_eV": "How far joining raises the film's levels against the substrate's, from where a common vacuum level puts them."}, "search": ["the learned potential PET-MAD, with D3's dispersion, relaxed 32 placings, and has a work of separation of 0.77 J/m² for this one", "K₂PtCl₄ ends, before relaxing and in one cell of its face, in Cl, K₂PtCl₂ at 1.5 Å, Cl₂ at 3.0 Å (the cut goes through a plane of Cl₂, and leaves it partly filled, with Cl)", "MoSi₂ ends, before relaxing and in one cell of its face, in Si, Mo at 1.3 Å, Si at 2.6 Å"], "other_endings": [], "bonding": "shortest distance across 2.17 Å (Si–Cl, the film's atom first); contacts within 1.17 times their covalent radii and 0.7 Å of both atoms' shortest: Si–Cl 3.2 per nm² at 2.17–2.40 Å, Si–Pt 1.6 per nm² at 2.30 Å, Si–K 3.2 per nm² at 3.39–3.61 Å", "structure": {"cell_A": [[6.03, 7.802, 0.0], [-10.096, 7.802, 0.0], [0.0, 0.0, 44.8]], "symbols": "Cl K K Pt Cl Cl Cl Cl K K Pt Cl Cl Cl Cl K K Pt Cl Cl Cl Cl K K Pt Cl Cl Cl Cl K K Pt Cl Cl Cl Cl K K Pt Cl Cl Cl Cl K K Pt Cl Cl Cl Cl K K Pt Cl Cl Cl Cl K K Pt Cl Cl Cl Cl K K Pt Cl Cl Cl Cl K K Pt Cl Cl Cl Cl K K Pt Cl Cl Cl Si Mo Si Si Mo Si Si Mo Si Si Mo Si Si Mo Si Si Mo Si Si Mo Si Si Mo Si Si Mo Si Si Mo Si Si Mo Si Si Mo Si Si Mo Si Si Mo Si Si Mo Si Si Mo Si Si Mo Si Si Mo Si Si Mo Si Si Mo Si Si Mo Si Si Mo Si Si Mo Si Si Mo Si Si Mo Si Si Mo Si Si Mo Si Si Mo Si Si Mo Si Si Mo Si Si Mo Si Si Mo Si Si Mo Si Si Mo Si Si Mo Si Si Mo Si", "substrate_atoms": 84, "positions_from_the_learned_potential_A": [[-3.41, 8.86, 7.08], [2.18, 7.81, 8.56], [-0.98, 3.72, 8.56], [-1.96, 7.74, 8.5], [-8.59, 9.56, 8.48], [-5.4, 13.7, 8.49], [-0.47, 6.59, 9.86], [-5.44, 10.43, 10.23], [-8.05, 9.29, 11.64], [-5.0, 13.24, 11.65], [-4.01, 9.33, 11.67], [-0.55, 3.36, 11.67], [2.64, 7.49, 11.67], [-2.58, 8.23, 13.12], [2.65, 4.18, 13.31], [0.03, 3.09, 14.78], [3.05, 6.99, 14.78], [-6.03, 10.89, 14.78], [-4.61, 12.72, 14.78], [-7.44, 9.06, 14.78], [-4.61, 9.8, 16.25], [0.62, 5.75, 16.44], [-4.03, 12.46, 17.91], [-7.05, 8.56, 17.91], [2.03, 4.66, 17.91], [3.45, 6.49, 17.91], [0.62, 2.83, 17.91], [-6.65, 11.37, 19.38], [-1.42, 7.32, 19.57], [4.05, 6.33, 21.06], [0.95, 2.35, 20.92], [0.01, 6.22, 21.03], [-6.68, 8.1, 21.1], [-3.47, 12.2, 21.04], [1.5, 5.07, 22.41], [-3.4, 8.58, 22.99], [2.09, 8.46, 24.0], [-0.91, 4.11, 24.11], [5.5, 7.81, 25.29], [1.16, 1.7, 25.41], [4.26, 5.97, 24.69], [0.83, 6.24, 25.48], [4.66, 8.86, 7.08], [-5.88, 7.81, 8.56], [-3.01, 11.52, 8.56], [-3.99, 15.55, 8.5], [-0.53, 9.56, 8.48], [-3.36, 5.9, 8.49], [-2.5, 14.4, 9.86], [2.62, 10.43, 10.23], [0.02, 9.29, 11.64], [-2.96, 5.44, 11.65], [4.05, 9.33, 11.67], [-2.59, 11.16, 11.67], [-5.42, 7.49, 11.67], [5.48, 8.23, 13.12], [-5.41, 4.18, 13.31], [-2.0, 10.89, 14.78], [-5.01, 6.99, 14.78], [-4.0, 3.09, 14.78], [-2.58, 4.92, 14.78], [0.62, 9.06, 14.78], [3.45, 9.8, 16.25], [-1.42, 13.56, 16.44], [-2.0, 4.66, 17.91], [1.02, 8.56, 17.91], [-0.0, 12.46, 17.91], [-4.61, 6.49, 17.91], [-1.42, 10.63, 17.91], [-4.61, 3.57, 19.38], [-9.48, 7.32, 19.57], [-4.07, 6.28, 20.91], [-1.12, 10.09, 21.05], [-8.04, 6.22, 21.03], [1.41, 8.07, 21.03], [-1.46, 4.43, 21.1], [-0.53, 12.87, 22.4], [-1.1, 1.13, 22.99], [-6.22, 7.62, 24.12], [-3.69, 11.43, 24.01], [-2.17, 8.31, 25.29], [-0.7, 9.97, 24.68], [-3.39, 6.25, 25.4], [-1.84, 13.21, 25.47], [0.45, 11.07, 37.72], [-1.82, 10.74, 36.49], [0.45, 11.07, 35.24], [-3.31, 3.59, 33.94], [0.45, 11.07, 32.67], [-1.81, 10.74, 31.38], [0.46, 11.08, 30.1], [-1.82, 10.75, 28.83], [0.41, 11.07, 27.62], [2.98, 9.12, 37.72], [0.71, 8.79, 36.49], [2.98, 9.12, 35.24], [-0.79, 1.64, 33.94], [2.98, 9.12, 32.67], [0.7, 8.79, 31.38], [2.97, 9.11, 30.1], [0.7, 8.79, 28.81], [2.99, 9.09, 27.62], [5.5, 7.17, 37.72], [3.23, 6.84, 36.49], [5.5, 7.17, 35.24], [-8.36, 7.5, 33.94], [5.5, 7.17, 32.67], [3.24, 6.84, 31.38], [5.5, 7.17, 30.07], [3.23, 6.84, 28.83], [-4.51, 14.97, 27.48], [-2.07, 13.02, 37.72], [-4.34, 12.69, 36.49], [-2.07, 13.02, 35.24], [-5.83, 5.54, 33.94], [-2.07, 13.02, 32.67], [-4.34, 12.71, 31.38], [-2.08, 13.01, 30.12], [-4.34, 12.71, 28.81], [-2.07, 13.08, 27.61], [-3.57, 5.87, 37.72], [-5.84, 5.54, 36.49], [-3.57, 5.87, 35.24], [-1.3, 6.2, 33.94], [-3.57, 5.87, 32.67], [-5.84, 5.55, 31.39], [-3.57, 5.87, 30.14], [-5.82, 5.55, 28.84], [-3.53, 5.88, 27.68], [-1.04, 3.92, 37.72], [-3.31, 3.59, 36.49], [-1.04, 3.92, 35.24], [1.22, 4.24, 33.94], [-1.04, 3.92, 32.67], [-3.31, 3.59, 31.38], [-1.05, 3.91, 30.09], [-3.32, 3.59, 28.81], [-1.04, 3.93, 27.61], [1.48, 1.96, 37.72], [-0.79, 1.64, 36.49], [1.48, 1.97, 35.24], [-6.35, 10.1, 33.94], [1.48, 1.97, 32.67], [-0.79, 1.64, 31.38], [1.49, 1.97, 30.14], [-0.79, 1.64, 28.84], [1.48, 1.93, 27.68], [-6.09, 7.82, 37.72], [-8.36, 7.49, 36.49], [-6.09, 7.82, 35.24], [-3.82, 8.15, 33.94], [-6.09, 7.82, 32.67], [-8.36, 7.49, 31.39], [-6.08, 7.83, 30.09], [-8.35, 7.5, 28.87], [-6.11, 7.81, 27.61], [-1.56, 8.47, 37.72], [-3.83, 8.14, 36.49], [-1.56, 8.47, 35.24], [0.71, 8.8, 33.94], [-1.56, 8.47, 32.67], [-3.82, 8.15, 31.38], [-1.56, 8.47, 30.07], [-3.82, 8.15, 28.84], [-1.53, 8.39, 27.48], [0.97, 6.52, 37.72], [-1.3, 6.19, 36.49], [0.97, 6.52, 35.24], [3.23, 6.85, 33.94], [0.97, 6.52, 32.67], [-1.3, 6.2, 31.39], [0.98, 6.53, 30.12], [-1.3, 6.18, 28.87], [0.92, 6.5, 27.62], [3.49, 4.57, 37.72], [1.22, 4.24, 36.49], [3.49, 4.57, 35.24], [-4.34, 12.7, 33.94], [3.49, 4.57, 32.67], [1.22, 4.25, 31.39], [3.49, 4.57, 30.1], [1.22, 4.23, 28.84], [3.48, 4.61, 27.62], [-4.08, 10.42, 37.72], [-6.35, 10.09, 36.49], [-4.08, 10.42, 35.24], [-1.81, 10.75, 33.94], [-4.08, 10.42, 32.67], [-6.34, 10.1, 31.38], [-4.07, 10.43, 30.1], [-6.35, 10.11, 28.81], [-4.05, 10.42, 27.61]], "relaxed_positions_A": [[-3.41, 8.86, 7.08], [2.18, 7.81, 8.56], [-0.98, 3.72, 8.56], [-1.96, 7.74, 8.5], [-8.59, 9.56, 8.48], [-5.4, 13.7, 8.49], [-0.47, 6.59, 9.86], [-5.44, 10.43, 10.23], [-8.05, 9.29, 11.64], [-5.0, 13.24, 11.65], [-4.01, 9.33, 11.67], [-0.55, 3.36, 11.67], [2.64, 7.49, 11.67], [-2.58, 8.23, 13.12], [2.65, 4.18, 13.31], [0.03, 3.09, 14.78], [3.05, 6.99, 14.78], [-6.03, 10.89, 14.78], [-4.61, 12.72, 14.78], [-7.44, 9.06, 14.78], [-4.61, 9.8, 16.25], [0.62, 5.75, 16.44], [-4.03, 12.46, 17.91], [-7.05, 8.56, 17.91], [2.03, 4.66, 17.91], [3.45, 6.49, 17.91], [0.62, 2.83, 17.91], [-6.65, 11.37, 19.38], [-1.42, 7.32, 19.57], [4.1, 6.33, 21.19], [0.95, 2.32, 20.97], [0.01, 6.2, 21.0], [-6.67, 8.1, 21.06], [-3.42, 12.2, 21.04], [1.47, 5.04, 22.38], [-3.39, 8.6, 22.89], [2.12, 8.51, 24.12], [-0.93, 4.02, 24.18], [5.49, 7.74, 25.23], [1.12, 1.64, 25.32], [4.24, 5.94, 24.57], [0.83, 6.23, 25.45], [4.66, 8.86, 7.08], [-5.88, 7.81, 8.56], [-3.01, 11.52, 8.56], [-3.99, 15.55, 8.5], [-0.53, 9.56, 8.48], [-3.36, 5.9, 8.49], [-2.5, 14.4, 9.86], [2.62, 10.43, 10.23], [0.02, 9.29, 11.64], [-2.96, 5.44, 11.65], [4.05, 9.33, 11.67], [-2.59, 11.16, 11.67], [-5.42, 7.49, 11.67], [5.48, 8.23, 13.12], [-5.41, 4.18, 13.31], [-2.0, 10.89, 14.78], [-5.01, 6.99, 14.78], [-4.0, 3.09, 14.78], [-2.58, 4.92, 14.78], [0.62, 9.06, 14.78], [3.45, 9.8, 16.25], [-1.42, 13.56, 16.44], [-2.0, 4.66, 17.91], [1.02, 8.56, 17.91], [0.0, 12.46, 17.91], [-4.61, 6.49, 17.91], [-1.42, 10.63, 17.91], [-4.61, 3.57, 19.38], [-9.48, 7.32, 19.57], [-4.04, 6.29, 20.97], [-1.09, 10.04, 21.19], [-8.03, 6.23, 21.0], [1.43, 8.03, 21.04], [-1.46, 4.41, 21.06], [-0.52, 12.91, 22.38], [-1.12, 1.11, 22.89], [-6.16, 7.68, 24.18], [-3.72, 11.4, 24.12], [-2.11, 8.33, 25.23], [-0.69, 10.0, 24.57], [-3.34, 6.3, 25.32], [-1.83, 13.23, 25.44], [0.45, 11.07, 37.72], [-1.82, 10.74, 36.5], [0.45, 11.07, 35.24], [-3.31, 3.59, 33.94], [0.45, 11.07, 32.67], [-1.82, 10.74, 31.38], [0.45, 11.07, 30.08], [-1.83, 10.75, 28.82], [0.42, 11.04, 27.62], [2.98, 9.12, 37.72], [0.71, 8.79, 36.5], [2.98, 9.12, 35.24], [-0.78, 1.64, 33.94], [2.98, 9.12, 32.67], [0.7, 8.79, 31.38], [2.97, 9.11, 30.06], [0.67, 8.76, 28.75], [3.01, 9.1, 27.57], [5.5, 7.17, 37.72], [3.23, 6.84, 36.5], [5.5, 7.17, 35.24], [-8.36, 7.49, 33.94], [5.5, 7.17, 32.67], [3.24, 6.85, 31.38], [5.5, 7.17, 30.06], [3.23, 6.86, 28.82], [-4.53, 15.01, 27.46], [-2.07, 13.02, 37.72], [-4.34, 12.69, 36.5], [-2.07, 13.02, 35.24], [-5.83, 5.54, 33.94], [-2.07, 13.02, 32.67], [-4.34, 12.71, 31.38], [-2.08, 13.01, 30.1], [-4.32, 12.74, 28.75], [-2.05, 13.08, 27.59], [-3.57, 5.86, 37.72], [-5.84, 5.54, 36.5], [-3.57, 5.87, 35.24], [-1.3, 6.19, 33.94], [-3.57, 5.87, 32.67], [-5.84, 5.54, 31.38], [-3.56, 5.86, 30.12], [-5.82, 5.51, 28.81], [-3.55, 5.88, 27.66], [-1.04, 3.91, 37.72], [-3.31, 3.59, 36.5], [-1.04, 3.92, 35.24], [1.23, 4.24, 33.94], [-1.04, 3.92, 32.67], [-3.31, 3.59, 31.38], [-1.04, 3.91, 30.06], [-3.31, 3.58, 28.8], [-1.05, 3.93, 27.56], [1.48, 1.96, 37.72], [-0.79, 1.64, 36.5], [1.48, 1.97, 35.24], [-6.35, 10.1, 33.94], [1.48, 1.97, 32.67], [-0.79, 1.64, 31.38], [1.49, 1.97, 30.12], [-0.78, 1.64, 28.81], [1.48, 1.94, 27.66], [-6.09, 7.82, 37.72], [-8.36, 7.49, 36.5], [-6.09, 7.82, 35.24], [-3.82, 8.14, 33.94], [-6.09, 7.82, 32.67], [-8.36, 7.49, 31.39], [-6.09, 7.82, 30.06], [-8.35, 7.51, 28.83], [-6.1, 7.82, 27.56], [-1.56, 8.47, 37.72], [-3.83, 8.14, 36.5], [-1.56, 8.47, 35.24], [0.71, 8.79, 33.94], [-1.56, 8.47, 32.67], [-3.82, 8.15, 31.38], [-1.56, 8.47, 30.06], [-3.82, 8.14, 28.81], [-1.58, 8.4, 27.46], [0.97, 6.52, 37.72], [-1.3, 6.19, 36.5], [0.97, 6.52, 35.24], [3.24, 6.84, 33.94], [0.97, 6.52, 32.67], [-1.3, 6.2, 31.39], [0.97, 6.53, 30.1], [-1.31, 6.18, 28.83], [0.91, 6.48, 27.6], [3.49, 4.56, 37.72], [1.22, 4.24, 36.5], [3.49, 4.57, 35.24], [-4.34, 12.7, 33.94], [3.49, 4.57, 32.67], [1.22, 4.25, 31.38], [3.49, 4.57, 30.08], [1.26, 4.24, 28.81], [3.51, 4.61, 27.62], [-4.08, 10.42, 37.72], [-6.35, 10.09, 36.5], [-4.08, 10.42, 35.24], [-1.81, 10.75, 33.94], [-4.08, 10.42, 32.67], [-6.34, 10.1, 31.38], [-4.08, 10.43, 30.06], [-6.34, 10.1, 28.8], [-4.06, 10.39, 27.57]], "largest_force_eV_per_A": 0.062}, "notes_on_the_results": {"warnings": ["K₂PtCl₄'s bare levels, and so the dipole, are those of its partly filled plane, and may be far from a real surface's. So may the line-up, where the crystals hardly bond.", "The joined cell has rearranged, moving an atom of Cl in K₂PtCl₄ by 1.5 Å, and another search could end elsewhere.", "The crystals have begun to react or mix, and the values include that. These atoms have lost at least half of their shortest bonds to their own crystal, and are bonded to the other: 2 Cl of K₂PtCl₄ (from Pt to Si)."]}, "run_times": ["structure search with the learned potential PET-MAD and D3 (192 atoms): 495 s on 16 vCPUs (AMD EPYC).", "r²SCAN+rVV10 potentials and edges of a bulk crystal in our DFT code (7 atoms): 5 s on 16 vCPUs (AMD EPYC).", "HSE06 band edges of a bulk crystal in our DFT code (7 atoms): 10 s on 16 vCPUs (Intel Xeon).", "r²SCAN+rVV10 relaxation of a slab in our DFT code, 3 runs (84 to 192 atoms): 61 to 789 s each on 16 vCPUs (AMD EPYC, Intel Xeon).", "r²SCAN+rVV10 single point of a slab in our DFT code (192 atoms): 361 s on 60 vCPUs (AMD EPYC).", "r²SCAN+rVV10 single point of a slab in our DFT code, 2 runs (84 to 108 atoms): 65 to 165 s each on 16 vCPUs (Intel Xeon)."]}